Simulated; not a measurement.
{"formula": "Ra3In2Bi4", "space_group": "C2/m", "property": "Bader charges", "method": {"name": "r²SCAN+rVV10, with Bader's analysis of the density", "program": "our DFT code", "known_error": "In our tests on over 100 crystals, our DFT code's and VASP's mean charges of an element differed by 0.01 e in the median, and by about 0.3 e at most, in perchlorates, where our DFT code's match a calculation with all the electrons."}, "notes": ["Sites are numbered by element in the order of the structure's list, and are given only where an element's atoms differ by 0.05 e or more.", "A Bader charge is not an oxidation state: in a salt it's usually smaller, and in an alloy it also counts how the atoms share the space.", "Our own script averages the atoms' charges, and gives any maximum of the density on a bond between two like atoms of a non-metal or metalloid to those atoms.", "Electrons between the atoms, as in an electride, count as an atom's unless the density has a maximum there.", "The values leave out spin–orbit coupling.", "The remaining notes are on the crystal's structure and ground state.", "Nearly all the compounds of Ra from which the hull is built are copies of like elements' compounds, so a missing competing phase is likelier than usual."], "structure": {"cell": {"a": 18.278, "b": 4.97, "c": 8.52, "beta": 109.07}, "sites": [["Ra", "2a", 0, 0, 0], ["Ra", "4i", 0.1339, 0, 0.5642], ["In", "4i", 0.333, 0, 0.018], ["Bi", "4i", 0.2139, 0, 0.2018], ["Bi", "4i", 0.4818, 0, 0.2976]], "relaxed_in": "r²SCAN+rVV10", "starting_structure": "a guess, made by putting other elements into another crystal's structure, with its cell estimated from like compounds, by learned potentials and a fit to DFT's volumes"}, "values": {"mean_charges_e": {"Ra": 1.31, "In": 0.2, "Bi": -1.08}, "charges_of_unlike_sites_e": {"Bi1": -1.02, "Bi2": -1.15}, "mean_basin_volumes_Å3": {"Ra": 35.8, "In": 29.8, "Bi": 49.7}}, "ground_state": {"method": "r²SCAN+rVV10", "program": "our DFT code", "energy_above_hull_meV_per_atom": 0, "magnetic_order": "none"}, "run_times": {"this_property": ["Our DFT code, r²SCAN+rVV10 single point with Bader charges (9 atoms, 270 k-points): 28 s on 16 vCPUs (Intel Xeon)."]}}